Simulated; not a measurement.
{"material": "I4/mmm TiAl₃(101) on P-6m2 InSe(0001)", "family": "metals on semiconductors and insulators", "design": {"substrate": "InSe P-6m2", "film": "TiAl3", "fit": 1}, "method": "One abrupt interface between two stoichiometric slabs in vacuum, at 0 K, with the film strained to the substrate. Indices are on the axes of each space group's standard setting. Each crystal was relaxed beforehand in r²SCAN+rVV10 in VASP. The learned potential PET-MAD ranked its faces and endings, and with D3 chose the arrangement, and but for magnetic metals and some other magnets set the film's thinning and inner displacements and each slab's far face, which DFT holds as they are. r²SCAN+rVV10 in our DFT code (PAW, 480 eV, dipole correction) relaxed up to 6 Å on each side of the interface, and the same atoms of each slab alone, for up to three pairs of endings. The values are those of the pair with the highest work of separation less the cost of its two cuts, which is the potential's less what the bare slabs gain in DFT. Band edges are those of the unstrained bulk crystals in HSE06, plus any spin–orbit shift from r²SCAN in VASP, lined up by the atoms' potentials in each slab's middle, and followed to the interface along any field there.", "check_against_measurements": {"summary": "The barriers were compared with published measurements on 249 pairs, whatever face was measured and with a pair's two barriers related by its measured gap, and were 0.45 eV off for electrons and 0.53 for holes (root mean square), with the largest misses on wide gaps. Their differences between two substrates under one metal beat predicting none, though for electrons only narrowly without the gaps of over 5 eV, but those between two metals on one substrate didn't: they were 0.44 eV off against 0.38, though 70% of those measured at 0.2 eV or more had the right sign. The works were compared with those of 62 pairs, mostly from liquid drops on ceramics or glass and then raised by 28% (the median by which the solid metals' calculated surface energies exceed their liquids' measured surface tensions), and were 0.76 J/m² too high on average, most of all on nitrides, SiC and diamond, and their differences were worse than predicting none (1.04 against 0.54 J/m²). The dipole is unchecked. Where two metals' barriers were calculated to differ by 0.65 eV or more, the measured difference was typically a third of that, so a ranking of metals is the calculation's, and may not hold in real contacts. The 25 electron barriers that were calculated at 0.6 eV or less, with 1.5 eV or more for holes, were 0.5 eV too low on average. About a fifth of the library was added after this comparison: most of its magnets, ordered alloys and semimetals, every crystal of over 24 atoms, and those with Pr, Nd or a noble gas. Eleven electron barriers with those metals, seven of them Cr's, were then 0.77 eV off, or 0.43 without Cr on BN, which was 2.2 eV too low. Three more were stopped unfinished.", "properties": {"electron barrier": {"bar": "missed, with an error in a change of substrate of 0.63 eV, against a bar of 0.40 and 1.31 for predicting no change", "least_change_taken_as_resolved": "0.65 eV"}, "hole barrier": {"bar": "missed, with an error in a change of substrate of 0.80 eV, against a bar of 0.40 and 1.71 for predicting no change", "least_change_taken_as_resolved": "0.8 eV"}}, "failed": {"a barrier's change between two metals on one substrate": "an error of 0.44 eV, against a bar of 0.40 and 0.38 for predicting no change", "work of separation": "an error in a change of 1.04 J/m², against a bar of 0.45 and 0.54 for predicting no change"}}, "known_limit": "Against measurements of liquid metals on crystals with a gap, this method's works of separation did worse than predicting no change. They are those of ideal, clean faces, and can be many times the measured ones, above all on diamond, SiC and nitrides.", "warnings": ["Nothing tests how far the two crystals would react in time, or whether this interface could be grown. Other faces, endings or oxygen contents can give very different values."], "caution": "Some of these results are doubtful; see the notes after them.", "substrate": {"formula": "InSe", "space_group": "P-6m2", "lattice_lengths_A": [4.026, 4.026, 16.891], "face": "(0001)", "cells_in_the_ending": 1, "outer_planes_before_relaxing": "Se, In at 1.3 Å", "on_the_relaxed_bare_face": "each element's outermost atom lies at a depth of 0.0 Å for Se and 1.3 Å for In", "hse06_gap_eV": 1.1, "r2scan_rvv10_gap_without_spin_orbit_coupling_eV": 0.79, "spin_orbit_coupling_included": true, "bare_ionisation_energy_eV": 5.66, "bare_electron_affinity_eV": 4.56}, "film": {"formula": "TiAl3", "space_group": "I4/mmm", "lattice_lengths_A": [3.816, 3.816, 8.548], "face": "(101)", "cells_in_the_ending": 1, "outer_planes_before_relaxing": "Al, Ti at 0.9 Å, Al at 1.7 Å, Al at 2.6 Å", "on_the_relaxed_bare_face": "each element's outermost atom lies at a depth of 0.0 Å for Al and 0.8 Å for Ti", "note": "The lattice lengths are the unstrained crystal's, and the bare levels the strained film's.", "bare_work_function_eV": 4.43}, "fit": "7 cells of TiAl₃(101) on 9 of InSe(0001), with [1-5-1] along [5-4-10], in 126.3 Å² and 256 atoms; the film is strained by +2.5% and −1.4% in the plane and +0.3% along its normal", "values": {"electron_barrier_eV": 0.58, "hole_barrier_eV": 0.53, "work_of_separation_J_per_m2": 1.19, "shortest_distance_across_A": 2.39, "interface_dipole_eV": -0.71}, "standard_errors": {}, "definitions": {"electron_barrier_eV": "The substrate's conduction edge less the Fermi level.", "hole_barrier_eV": "The Fermi level less the substrate's valence edge.", "work_of_separation_J_per_m2": "The energy to part the interface into two relaxed slabs, with the film still strained.", "shortest_distance_across_A": "The shortest distance between an atom of the substrate and one of the film.", "interface_dipole_eV": "How far joining raises the film's levels against the substrate's, from where a common vacuum level puts them."}, "search": ["the learned potential PET-MAD, with D3's dispersion, relaxed 32 placings of 2 pairs of endings, and has a work of separation of 1.21 J/m² for this one", "InSe ends, before relaxing and in one cell of its face, in Se, In at 1.3 Å", "TiAl₃ ends, before relaxing and in one cell of its face, in Al, Ti at 0.9 Å, Al at 1.7 Å, Al at 2.6 Å"], "other_endings": ["in the same DFT with TiAl₃ ending in Al, Al at 0.9 Å, Ti at 1.7 Å, Al at 2.6 Å, which ranks 0.61 J/m² behind: electron barrier 0.09 eV, hole barrier 1.01 eV, dipole −0.61 eV and work of separation 0.58 J/m², with a bare work function of 4.05 eV for TiAl₃ and Al–Se nearest across (its joined cell's furthest atom, of Se, moved 1.99 Å; less sure, for charge in r²SCAN's own bands, a rearranged joined cell and the start of a reaction or of mixing)"], "bonding": "shortest distance across 2.39 Å (Al–Se, the film's atom first); contacts within 1.17 times their covalent radii and 0.7 Å of both atoms' shortest: Al–Se 7.1 per nm² at 2.39–2.55 Å, Ti–Se 7.1 per nm² at 2.53–2.75 Å, Ti–In 0.8 per nm² at 2.99 Å, Al–In 0.8 per nm² at 3.04 Å", "structure": {"cell_A": [[-2.013, 10.46, 0.0], [-12.078, 0.0, 0.0], [0.0, 0.0, 60.48]], "symbols": "Se In In Se Se In In Se Se In In Se Se In In Se Se In In Se Se In In Se Se In In Se Se In In Se Se In In Se Se In In Se Se In In Se Se In In Se Se In In Se Se In In Se Se In In Se Se In In Se Se In In Se Se In In Se Se In In Se Se In In Se Se In In Se Se In In Se Se In In Se Se In In Se Se In In Se Se In In Se Se In In Se Se In In Se Se In In Se Se In In Se Se In In Se Se In In Se Se In In Se Se In In Se Se In In Se Se In In Se Al Al Ti Al Al Al Ti Al Al Al Ti Al Al Al Ti Al Al Al Ti Al Al Al Ti Al Al Al Ti Al Al Al Ti Al Al Al Ti Al Al Al Ti Al Al Al Ti Al Al Al Ti Al Al Al Ti Al Al Al Ti Al Al Al Ti Al Al Al Ti Al Al Al Ti Al Al Al Ti Al Al Al Ti Al Al Al Ti Al Al Al Ti Al Al Al Ti Al Al Al Ti Al Al Al Ti Al Al Al Ti Al Al Al Ti Al Al Al Ti Al Al Al Ti Al", "substrate_atoms": 144, "positions_from_the_learned_potential_A": [[-8.05, 0.01, 7.5], [-8.05, 2.33, 8.77], [-8.05, 2.32, 11.56], [-8.05, 0.0, 12.83], [-6.04, 1.16, 15.95], [-8.05, 0.0, 17.22], [-8.05, 0.0, 20.01], [-6.04, 1.16, 21.28], [-8.05, 0.0, 24.4], [-8.05, 2.32, 25.67], [-8.05, 2.32, 28.45], [-8.05, 0.0, 29.72], [-6.04, 1.16, 32.84], [-8.03, 0.01, 34.05], [-7.74, 0.63, 36.74], [-7.02, 1.53, 39.32], [-10.06, 3.49, 7.5], [-10.06, 5.82, 8.77], [-10.06, 5.81, 11.56], [-10.06, 3.49, 12.83], [-8.05, 4.65, 15.95], [-10.06, 3.49, 17.22], [-10.06, 3.49, 20.01], [-8.05, 4.65, 21.28], [-10.06, 3.49, 24.4], [-10.06, 5.81, 25.67], [-10.06, 5.81, 28.45], [-10.06, 3.49, 29.72], [-8.05, 4.65, 32.84], [-10.08, 3.54, 34.06], [-9.86, 3.78, 36.85], [-7.65, 4.69, 38.09], [-12.07, 6.98, 7.5], [-12.07, 9.3, 8.77], [-12.08, 9.3, 11.56], [-12.08, 6.97, 12.83], [-10.06, 8.14, 15.95], [-12.08, 6.97, 17.22], [-12.08, 6.97, 20.01], [-10.06, 8.14, 21.28], [-12.08, 6.97, 24.4], [-12.08, 9.3, 25.67], [-12.08, 9.3, 28.45], [-12.08, 6.97, 29.72], [-10.06, 8.14, 32.84], [-12.1, 6.96, 34.05], [-11.88, 7.25, 36.84], [-9.71, 8.55, 37.75], [-4.02, 0.01, 7.5], [-4.02, 2.33, 8.77], [-4.03, 2.32, 11.56], [-4.03, 0.0, 12.83], [-2.01, 1.16, 15.95], [-4.03, 0.0, 17.22], [-4.03, 0.0, 20.01], [-2.01, 1.16, 21.28], [-4.03, 0.0, 24.4], [-4.03, 2.32, 25.67], [-4.03, 2.32, 28.45], [-4.03, 0.0, 29.72], [-2.01, 1.16, 32.84], [-6.0, 10.43, 34.1], [-4.32, 0.45, 36.95], [-1.79, 1.23, 38.46], [-6.03, 3.49, 7.5], [-6.03, 5.82, 8.77], [-6.04, 5.81, 11.56], [-6.04, 3.49, 12.83], [-4.03, 4.65, 15.95], [-6.04, 3.49, 17.22], [-6.04, 3.49, 20.01], [-4.03, 4.65, 21.28], [-6.04, 3.49, 24.4], [-6.04, 5.81, 25.67], [-6.04, 5.81, 28.45], [-6.04, 3.49, 29.72], [-4.03, 4.65, 32.84], [-6.03, 3.5, 34.12], [-5.5, 3.17, 36.9], [-4.53, 6.34, 39.03], [-8.05, 6.98, 7.5], [-8.05, 9.3, 8.77], [-8.05, 9.3, 11.56], [-8.05, 6.97, 12.83], [-6.04, 8.14, 15.95], [-8.05, 6.97, 17.22], [-8.05, 6.97, 20.01], [-6.04, 8.14, 21.28], [-8.05, 6.97, 24.4], [-8.05, 9.3, 25.67], [-8.05, 9.3, 28.45], [-8.05, 6.97, 29.72], [-6.04, 8.14, 32.84], [-8.07, 6.96, 34.08], [-7.56, 7.14, 36.8], [-6.79, 9.22, 39.15], [-12.07, 0.01, 7.5], [-12.07, 2.33, 8.77], [-12.08, 2.32, 11.56], [0.0, 0.0, 12.83], [-10.06, 1.16, 15.95], [0.0, 0.0, 17.22], [0.0, 0.0, 20.01], [-10.06, 1.16, 21.28], [0.0, 0.0, 24.4], [-12.08, 2.32, 25.67], [-12.08, 2.32, 28.45], [0.0, 0.0, 29.72], [-10.06, 1.16, 32.84], [-0.02, 0.01, 34.11], [-2.88, 9.87, 36.72], [-10.22, 1.34, 37.68], [-2.01, 3.49, 7.5], [-2.01, 5.82, 8.77], [-2.01, 5.81, 11.56], [-2.01, 3.49, 12.83], [-12.08, 4.65, 15.95], [-2.01, 3.49, 17.22], [-2.01, 3.49, 20.01], [-12.08, 4.65, 21.28], [-2.01, 3.49, 24.4], [-2.01, 5.81, 25.67], [-2.01, 5.81, 28.45], [-2.01, 3.49, 29.72], [-12.08, 4.65, 32.84], [-2.07, 3.48, 34.47], [-2.82, 3.84, 38.0], [-11.23, 5.32, 38.55], [-4.02, 6.98, 7.5], [-4.02, 9.3, 8.77], [-4.03, 9.3, 11.56], [-4.03, 6.97, 12.83], [-2.01, 8.14, 15.95], [-4.03, 6.97, 17.22], [-4.03, 6.97, 20.01], [-2.01, 8.14, 21.28], [-4.03, 6.97, 24.4], [-4.03, 9.3, 25.67], [-4.03, 9.3, 28.45], [-4.03, 6.97, 29.72], [-2.01, 8.14, 32.84], [-4.01, 6.9, 34.12], [-4.8, 7.76, 36.65], [-13.4, 8.6, 38.56], [-2.36, 5.37, 52.98], [-11.93, 4.94, 52.25], [-11.61, 7.63, 51.4], [-1.7, 5.89, 50.48], [-11.08, 5.64, 49.63], [-1.19, 3.89, 48.77], [-12.86, 6.63, 47.91], [-2.97, 4.89, 47.03], [-12.33, 4.64, 46.16], [-11.92, 7.37, 45.31], [-2.04, 5.64, 44.43], [-11.41, 5.37, 43.56], [-1.55, 3.66, 42.71], [-13.14, 6.38, 41.83], [-12.72, 9.15, 41.0], [-12.82, 4.34, 40.13], [-9.55, 6.86, 52.98], [-7.04, 6.44, 52.25], [-6.72, 9.12, 51.4], [-8.89, 7.39, 50.48], [-6.19, 7.14, 49.63], [-8.38, 5.38, 48.77], [-7.97, 8.13, 47.91], [-10.16, 6.38, 47.03], [-7.44, 6.14, 46.16], [-7.04, 8.86, 45.31], [-9.22, 7.11, 44.43], [-6.52, 6.87, 43.55], [-8.73, 5.1, 42.72], [-8.28, 7.92, 41.87], [-5.8, 0.17, 41.04], [-7.8, 5.94, 40.26], [-12.14, 2.38, 52.98], [-9.63, 1.95, 52.25], [-9.31, 4.64, 51.4], [-11.48, 2.91, 50.48], [-8.78, 2.65, 49.63], [-10.96, 0.9, 48.77], [-10.56, 3.64, 47.91], [-0.67, 1.9, 47.03], [-10.03, 1.66, 46.16], [-9.63, 4.38, 45.31], [-11.81, 2.65, 44.41], [-9.11, 2.41, 43.54], [-11.28, 0.67, 42.72], [-10.87, 3.43, 41.73], [-10.48, 6.15, 40.96], [-10.35, 1.41, 40.12], [-7.25, 3.87, 52.98], [-4.74, 3.45, 52.25], [-4.42, 6.13, 51.4], [-6.59, 4.4, 50.48], [-3.89, 4.15, 49.63], [-6.08, 2.4, 48.77], [-5.67, 5.14, 47.91], [-7.86, 3.39, 47.03], [-5.14, 3.15, 46.16], [-4.74, 5.89, 45.31], [-6.93, 4.15, 44.44], [-4.22, 3.93, 43.57], [-6.38, 2.18, 42.73], [-5.98, 4.87, 41.81], [-5.57, 7.68, 40.95], [-5.21, 2.98, 40.06], [-11.85, 9.85, 52.98], [-9.34, 9.42, 52.25], [-7.01, 1.65, 51.4], [-11.19, 10.38, 50.48], [-8.49, 10.13, 49.63], [-10.68, 8.37, 48.77], [-8.26, 0.66, 47.91], [-12.46, 9.37, 47.03], [-9.74, 9.13, 46.16], [-7.33, 1.41, 45.31], [-11.53, 10.12, 44.42], [-8.83, 9.89, 43.58], [-11.01, 8.09, 42.75], [-8.55, 0.42, 41.79], [-8.09, 3.18, 40.93], [-10.07, 8.82, 40.21], [-4.95, 0.88, 52.98], [-2.44, 0.46, 52.25], [-2.12, 3.14, 51.4], [-4.29, 1.41, 50.48], [-1.59, 1.16, 49.63], [-5.79, 9.87, 48.77], [-3.37, 2.15, 47.91], [-5.55, 0.41, 47.03], [-2.84, 0.16, 46.16], [-2.44, 2.9, 45.3], [-4.62, 1.16, 44.44], [-1.9, 0.92, 43.57], [-6.09, 9.61, 42.77], [-3.67, 1.94, 41.87], [-3.3, 4.74, 40.89], [-3.07, 0.02, 40.28], [-4.66, 8.36, 52.98], [-2.15, 7.93, 52.25], [-11.9, 0.15, 51.4], [-4.01, 8.88, 50.48], [-13.38, 8.63, 49.63], [-3.49, 6.88, 48.77], [-3.08, 9.62, 47.91], [-5.27, 7.88, 47.03], [-2.55, 7.63, 46.16], [-2.14, 10.37, 45.31], [-4.32, 8.62, 44.44], [-1.62, 8.37, 43.57], [-3.82, 6.64, 42.71], [-3.35, 9.39, 41.85], [-0.96, 1.68, 40.98], [-2.77, 7.46, 40.22]], "relaxed_positions_A": [[-8.05, 0.01, 7.5], [-8.05, 2.33, 8.77], [-8.05, 2.32, 11.56], [-8.05, 0.0, 12.83], [-6.04, 1.16, 15.95], [-8.05, 0.0, 17.22], [-8.05, 0.0, 20.01], [-6.04, 1.16, 21.28], [-8.05, 0.0, 24.4], [-8.05, 2.32, 25.67], [-8.05, 2.32, 28.45], [-8.05, 0.0, 29.72], [-6.04, 1.16, 32.84], [-8.04, 0.01, 34.03], [-7.7, 0.64, 36.73], [-7.0, 1.59, 39.32], [-10.06, 3.49, 7.5], [-10.06, 5.82, 8.77], [-10.06, 5.81, 11.56], [-10.06, 3.49, 12.83], [-8.05, 4.65, 15.95], [-10.06, 3.49, 17.22], [-10.06, 3.49, 20.01], [-8.05, 4.65, 21.28], [-10.06, 3.49, 24.4], [-10.06, 5.81, 25.67], [-10.06, 5.81, 28.45], [-10.06, 3.49, 29.72], [-8.05, 4.65, 32.84], [-10.08, 3.54, 34.05], [-9.83, 3.81, 36.84], [-7.58, 4.77, 38.04], [-12.07, 6.98, 7.5], [-12.07, 9.3, 8.77], [-12.08, 9.3, 11.56], [-12.08, 6.97, 12.83], [-10.06, 8.14, 15.95], [-12.08, 6.97, 17.22], [-12.08, 6.97, 20.01], [-10.06, 8.14, 21.28], [-12.08, 6.97, 24.4], [-12.08, 9.3, 25.67], [-12.08, 9.3, 28.45], [-12.08, 6.97, 29.72], [-10.06, 8.14, 32.84], [-12.1, 6.96, 34.03], [-11.89, 7.22, 36.83], [-9.7, 8.54, 37.73], [-4.02, 0.01, 7.5], [-4.02, 2.33, 8.77], [-4.03, 2.32, 11.56], [-4.03, 0.0, 12.83], [-2.01, 1.16, 15.95], [-4.03, 0.0, 17.22], [-4.03, 0.0, 20.01], [-2.01, 1.16, 21.28], [-4.03, 0.0, 24.4], [-4.03, 2.32, 25.67], [-4.03, 2.32, 28.45], [-4.03, 0.0, 29.72], [-2.01, 1.16, 32.84], [-6.0, 10.44, 34.04], [-4.22, 0.36, 36.9], [-1.72, 1.27, 38.53], [-6.03, 3.49, 7.5], [-6.03, 5.82, 8.77], [-6.04, 5.81, 11.56], [-6.04, 3.49, 12.83], [-4.03, 4.65, 15.95], [-6.04, 3.49, 17.22], [-6.04, 3.49, 20.01], [-4.03, 4.65, 21.28], [-6.04, 3.49, 24.4], [-6.04, 5.81, 25.67], [-6.04, 5.81, 28.45], [-6.04, 3.49, 29.72], [-4.03, 4.65, 32.84], [-6.02, 3.5, 34.11], [-5.47, 3.06, 36.86], [-4.54, 6.36, 39.05], [-8.05, 6.98, 7.5], [-8.05, 9.3, 8.77], [-8.05, 9.3, 11.56], [-8.05, 6.97, 12.83], [-6.04, 8.14, 15.95], [-8.05, 6.97, 17.22], [-8.05, 6.97, 20.01], [-6.04, 8.14, 21.28], [-8.05, 6.97, 24.4], [-8.05, 9.3, 25.67], [-8.05, 9.3, 28.45], [-8.05, 6.97, 29.72], [-6.04, 8.14, 32.84], [-8.09, 6.96, 34.04], [-7.51, 7.13, 36.7], [-6.78, 9.26, 39.16], [-12.07, 0.01, 7.5], [-12.07, 2.33, 8.77], [-12.08, 2.32, 11.56], [0.0, 0.0, 12.83], [-10.06, 1.16, 15.95], [0.0, 0.0, 17.22], [0.0, 0.0, 20.01], [-10.06, 1.16, 21.28], [0.0, 0.0, 24.4], [-12.08, 2.32, 25.67], [-12.08, 2.32, 28.45], [0.0, 0.0, 29.72], [-10.06, 1.16, 32.84], [-0.02, 0.01, 34.11], [-2.8, 9.91, 36.76], [-10.17, 1.35, 37.71], [-2.01, 3.49, 7.5], [-2.01, 5.82, 8.77], [-2.01, 5.81, 11.56], [-2.01, 3.49, 12.83], [-12.08, 4.65, 15.95], [-2.01, 3.49, 17.22], [-2.01, 3.49, 20.01], [-12.08, 4.65, 21.28], [-2.01, 3.49, 24.4], [-2.01, 5.81, 25.67], [-2.01, 5.81, 28.45], [-2.01, 3.49, 29.72], [-12.08, 4.65, 32.84], [-2.04, 3.49, 34.51], [-2.92, 3.86, 38.11], [-11.21, 5.32, 38.6], [-4.02, 6.98, 7.5], [-4.02, 9.3, 8.77], [-4.03, 9.3, 11.56], [-4.03, 6.97, 12.83], [-2.01, 8.14, 15.95], [-4.03, 6.97, 17.22], [-4.03, 6.97, 20.01], [-2.01, 8.14, 21.28], [-4.03, 6.97, 24.4], [-4.03, 9.3, 25.67], [-4.03, 9.3, 28.45], [-4.03, 6.97, 29.72], [-2.01, 8.14, 32.84], [-4.01, 6.89, 34.14], [-4.77, 7.83, 36.67], [-13.38, 8.59, 38.61], [-2.33, 5.37, 53.05], [-11.91, 4.94, 52.32], [-11.59, 7.63, 51.48], [-1.68, 5.89, 50.55], [-11.05, 5.64, 49.71], [-1.16, 3.89, 48.84], [-12.84, 6.63, 47.98], [-2.94, 4.89, 47.1], [-12.3, 4.64, 46.23], [-11.9, 7.37, 45.37], [-2.01, 5.64, 44.48], [-11.39, 5.36, 43.62], [-1.55, 3.64, 42.73], [-13.13, 6.37, 41.88], [-12.7, 9.15, 41.03], [-12.81, 4.36, 40.16], [-9.52, 6.86, 53.05], [-7.02, 6.44, 52.32], [-6.7, 9.12, 51.48], [-8.87, 7.39, 50.55], [-6.16, 7.14, 49.71], [-8.35, 5.38, 48.84], [-7.95, 8.13, 47.98], [-10.13, 6.38, 47.1], [-7.42, 6.14, 46.23], [-7.01, 8.87, 45.37], [-9.2, 7.11, 44.46], [-6.5, 6.88, 43.61], [-8.73, 5.08, 42.75], [-8.28, 7.92, 41.87], [-5.78, 0.19, 41.05], [-7.75, 5.92, 40.28], [-12.11, 2.38, 53.05], [-9.61, 1.95, 52.32], [-9.29, 4.64, 51.48], [-11.46, 2.91, 50.55], [-8.75, 2.65, 49.71], [-10.94, 0.9, 48.84], [-10.54, 3.64, 47.98], [-0.64, 1.9, 47.1], [-10.0, 1.66, 46.23], [-9.6, 4.38, 45.37], [-11.8, 2.65, 44.45], [-9.09, 2.4, 43.59], [-11.29, 0.64, 42.73], [-10.87, 3.42, 41.79], [-10.46, 6.15, 41.0], [-10.3, 1.43, 40.16], [-7.22, 3.87, 53.05], [-4.72, 3.45, 52.32], [-4.4, 6.13, 51.48], [-6.57, 4.4, 50.55], [-3.86, 4.15, 49.71], [-6.05, 2.4, 48.84], [-5.65, 5.14, 47.98], [-7.83, 3.39, 47.1], [-5.12, 3.15, 46.23], [-4.72, 5.9, 45.37], [-6.91, 4.15, 44.49], [-4.2, 3.93, 43.63], [-6.35, 2.17, 42.78], [-5.98, 4.88, 41.89], [-5.55, 7.7, 40.97], [-5.2, 2.99, 40.15], [-11.82, 9.85, 53.05], [-9.32, 9.42, 52.32], [-6.99, 1.65, 51.48], [-11.17, 10.38, 50.55], [-8.46, 10.13, 49.71], [-10.65, 8.37, 48.84], [-8.24, 0.66, 47.98], [-12.43, 9.37, 47.1], [-9.72, 9.13, 46.23], [-7.31, 1.41, 45.37], [-11.51, 10.11, 44.46], [-8.8, 9.89, 43.64], [-11.02, 8.08, 42.77], [-8.55, 0.4, 41.83], [-8.06, 3.17, 41.0], [-10.07, 8.82, 40.19], [-4.92, 0.88, 53.05], [-2.42, 0.46, 52.32], [-2.1, 3.14, 51.48], [-4.27, 1.41, 50.55], [-1.56, 1.16, 49.71], [-5.76, 9.87, 48.84], [-3.35, 2.15, 47.98], [-5.53, 0.41, 47.1], [-2.81, 0.16, 46.23], [-2.41, 2.91, 45.36], [-4.6, 1.16, 44.51], [-1.89, 0.91, 43.64], [-6.09, 9.61, 42.81], [-3.66, 1.92, 41.94], [-3.3, 4.77, 40.94], [-3.04, 0.01, 40.3], [-4.64, 8.36, 53.05], [-2.13, 7.93, 52.32], [-11.88, 0.15, 51.48], [-3.98, 8.88, 50.55], [-13.35, 8.63, 49.71], [-3.46, 6.88, 48.84], [-3.06, 9.62, 47.98], [-5.24, 7.88, 47.1], [-2.53, 7.63, 46.23], [-2.12, 10.37, 45.37], [-4.3, 8.63, 44.5], [-1.61, 8.36, 43.64], [-3.81, 6.65, 42.77], [-3.35, 9.38, 41.91], [-0.95, 1.67, 40.98], [-2.76, 7.45, 40.24]], "largest_force_eV_per_A": 0.036}, "notes_on_the_results": {"warnings": ["The joined cell has rearranged, moving an atom of Se in InSe by 2.0 Å, and another search could end elsewhere."]}, "run_times": ["structure search with the learned potential PET-MAD and D3 (256 atoms): 394 s on 16 vCPUs (Intel Xeon).", "r²SCAN+rVV10 potentials and edges of a bulk crystal in our DFT code (8 atoms): 7 s on 16 vCPUs (AMD EPYC).", "HSE06 band edges of a bulk crystal in our DFT code (8 atoms): 10 s on 16 vCPUs (AMD EPYC).", "r²SCAN+rVV10 relaxation of a slab in our DFT code, 6 runs (112 to 256 atoms): 53 to 4,133 s each on 16 vCPUs (AMD EPYC, Intel Xeon).", "r²SCAN+rVV10 single point of a slab in our DFT code, 2 runs (256 atoms): 682 to 1,098 s each on 60 vCPUs (Intel Xeon).", "r²SCAN+rVV10 single point of a slab in our DFT code, 3 runs (112 to 144 atoms): 51 to 211 s each on 16 vCPUs (AMD EPYC, Intel Xeon)."]}